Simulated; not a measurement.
{"series": "Adsorption of compounds of Zr on fluorinated wurtzite ZnO(10-10), with 11.9 F per nm²", "what_changes": "the ligands", "about": "These values are gathered from the members' own records, and the series may have further members that aren't given here. A pair of members is compared in the methods that have both. The methods disagree on it if two put it in opposite orders, each by more than any stated margin, and it's otherwise too close to tell if one is within that margin. Signs are counted likewise. A percentage is null where the mean size is within the margin. Agreement between methods doesn't show that they're right.", "quantities": [{"quantity": "adsorption energy, in eV", "methods_and_checks": ["Plane-wave PAW DFT, with one adsorbate in a periodic slab's cell. A learned potential proposed the poses, r²SCAN+rVV10 relaxed the best, and the other functionals took its lowest structure, which they relaxed again on metals and left as it was elsewhere, so another form may be lower in them. Each value is for the lowest structure found in which the adsorbate stays whole, counted from the clean slab and the free adsorbate, and is negative for binding. A member that reacted in every start, or in effect in its lowest structure, is missing. Reactions weren't searched for and no barrier was calculated, so a member with no remark on a lower product may be only metastable too. Members can also differ in their cell, as each one's coverage shows, and unlike surfaces in their slab's thickness and in how fully they're ended."], "members": [{"member": "ZrCl4", "note": "0.7 per nm²; Zr bonded to the surface's O at 2.04 Å, with 3 Zn–F bonds of the slab opened; counted from a metastable form of the clean slab; the search also met a lower product of a reaction, at -2.85 eV in r²SCAN+rVV10; its class is unchecked against measurements", "r²SCAN+rVV10": -2.5, "rev-vdW-DF2": -1.48, "RPBE-D3": -0.75, "HSE06-D3": -2.14, "ωB97M-V": -2.42}, {"member": "Zr(NMe2)4", "note": "0.5 per nm²; Zr bonded to the surface's F at 2.20 Å, with 1 Zn–O bond of the slab opened; counted from a metastable form of the clean slab; its class is unchecked against measurements", "r²SCAN+rVV10": -3.04, "rev-vdW-DF2": -2.6, "RPBE-D3": -2.52, "HSE06-D3": -2.79, "ωB97M-V": -2.99}, {"member": "ZrCp(NMe2)3", "note": "0.5 per nm²; Zr bonded to the surface's F at 2.21 Å, with 1 Zn–O bond of the slab opened; counted from a metastable form of the clean slab; its class is unchecked against measurements", "r²SCAN+rVV10": -2.74, "rev-vdW-DF2": -2.3, "RPBE-D3": -2.23, "HSE06-D3": -2.51, "ωB97M-V": -2.78}, {"member": "Zr(NEtMe)4", "note": "0.5 per nm²; Zr bonded to the surface's F at 2.20 Å, with 1 Zn–O bond of the slab opened; counted from a metastable form of the clean slab; its class is unchecked against measurements", "r²SCAN+rVV10": -3.05, "rev-vdW-DF2": -2.56, "RPBE-D3": -2.54, "HSE06-D3": -2.78, "ωB97M-V": -2.99}], "agreement": {"margin": 0.05, "all methods": {"on_each_member's_sign": {"agree": 4, "disagree": 0}, "on_each_pair's_order": {"agree": 5, "disagree": 0, "too_close_to_tell": 1}}, "rev-vdW-DF2 against r²SCAN+rVV10": {"on_each_member's_sign": {"agree": 4, "disagree": 0}, "on_each_pair's_order": {"agree": 5, "disagree": 0, "too_close_to_tell": 1}, "mean_difference": 0.598, "mean_absolute_difference_as_percent_of_the_mean_size": 21.1, "mean_absolute_difference_in_changes_between_members_as_percent_of_their_mean_size": 91.8}, "RPBE-D3 against r²SCAN+rVV10": {"on_each_member's_sign": {"agree": 4, "disagree": 0}, "on_each_pair's_order": {"agree": 5, "disagree": 0, "too_close_to_tell": 1}, "mean_difference": 0.823, "mean_absolute_difference_as_percent_of_the_mean_size": 29.0, "mean_absolute_difference_in_changes_between_members_as_percent_of_their_mean_size": 191.3}, "HSE06-D3 against r²SCAN+rVV10": {"on_each_member's_sign": {"agree": 4, "disagree": 0}, "on_each_pair's_order": {"agree": 5, "disagree": 0, "too_close_to_tell": 1}, "mean_difference": 0.278, "mean_absolute_difference_as_percent_of_the_mean_size": 9.8, "mean_absolute_difference_in_changes_between_members_as_percent_of_their_mean_size": 21.0}, "ωB97M-V against r²SCAN+rVV10": {"on_each_member's_sign": {"agree": 4, "disagree": 0}, "on_each_pair's_order": {"agree": 5, "disagree": 0, "too_close_to_tell": 1}, "mean_difference": 0.0375, "mean_absolute_difference_as_percent_of_the_mean_size": 2.0, "mean_absolute_difference_in_changes_between_members_as_percent_of_their_mean_size": 19.0}}}]}